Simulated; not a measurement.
{"material": "amorphous Ge₂₅Te₅₂.₅S₂₂.₅", "family": "chalcogenide glasses", "design": {"Ge": 25, "As": 0, "Sb": 0, "Si": 0, "Ga": 0, "chalcogens": {"Te": 70, "S": 30}}, "nominal_atomic_percent": {"Ge": 25, "Te": 52.5, "S": 22.5}, "method": "One small cell of this glass, which a learned potential quenched from the melt. r²SCAN-D3 in the DFT code relaxed the atoms without spin, in a cell whose volume the potential had set, and HSE06 was run on the result. A gap lies between a cell's highest filled and lowest empty levels at Γ. The gap without tail states leaves about four orbitals per hundred atoms out of each band. The formation energy is from the elements' crystals, with no correction. The quench is many orders of magnitude faster than any real melt's, and the glass has no hydrogen or pores, so a deposited film may be denser or lighter. This composition may crystallise or unmix when it is really melted. In tests r²SCAN-D3 lowered the potential's resting cells by 20 to 75 meV/atom, so the potential's structures are approximate.", "check_against_measurements": "None of these values has been checked against measurements.", "atoms_in_the_cell": {"Ge": 20, "S": 18, "Te": 42}, "shows_crystalline_order": false, "formation_energy_ev_per_atom": -0.05, "r2scan_gap_ev": 0.717, "r2scan_gap_without_tail_states_ev": 1.193, "hse06_gap_ev": 1.113, "hse06_gap_without_tail_states_ev": 1.602, "relaxation": {"converged": true, "steps": 31, "energy_change_ev": -3.351, "largest_force_left_ev_per_angstrom": 0.044}, "structure_from_the_learned_potential": {"cubic_cell_side_angstrom": 13.842, "positions_angstrom": {"Ge": [[5.769, 0.213, 8.336], [2.232, 3.8, 5.106], [12.672, 5.981, 7.225], [7.375, 10.966, 6.692], [7.266, 1.855, 13.322], [1.344, 8.764, 0.374], [10.021, 4.411, 5.516], [1.53, 2.111, 12.875], [4.27, 8.163, 2.107], [1.171, 5.651, 12.748], [6.053, 10.476, 10.391], [3.665, 3.25, 13.243], [9.28, 6.169, 1.551], [6.306, 10.611, 3.306], [8.688, 12.809, 0.585], [1.131, 0.467, 5.243], [9.638, 2.644, 1.989], [2.352, 1.945, 2.333], [5.248, 3.173, 7.482], [1.948, 6.925, 3.652]], "S": [[4.279, 2.757, 1.518], [2.15, 5.914, 5.791], [13.819, 3.757, 12.815], [2.916, 0.42, 3.884], [3.136, 9.018, 3.84], [1.104, 0.863, 0.849], [1.113, 3.607, 3.149], [3.375, 5.441, 12.838], [7.129, 1.915, 7.737], [7.049, 9.38, 5.182], [6.66, 13.748, 0.41], [6.438, 8.54, 2.145], [3.821, 6.039, 2.525], [7.646, 3.3, 1.143], [1.038, 2.39, 6.456], [0.406, 6.747, 0.726], [12.253, 4.712, 5.417], [3.564, 8.853, 0.067]], "Te": [[0.183, 9.751, 12.1], [12.305, 11.48, 4.211], [8.62, 6.225, 12.223], [11.956, 1.05, 7.674], [3.546, 1.519, 8.548], [0.033, 11.786, 8.785], [0.645, 6.941, 10.514], [13.798, 8.273, 6.576], [11.424, 12.497, 11.324], [10.506, 6.732, 8.492], [0.601, 10.554, 2.219], [5.801, 7.122, 7.064], [4.823, 3.429, 4.95], [12.599, 1.925, 10.222], [9.179, 4.365, 7.995], [9.037, 1.724, 11.384], [3.701, 8.979, 7.357], [10.833, 8.383, 4.205], [0.502, 4.721, 8.832], [3.649, 9.504, 10.038], [7.996, 9.645, 8.869], [12.049, 9.724, 8.119], [1.079, 0.5, 10.877], [5.106, 5.3, 8.989], [10.707, 8.426, 1.297], [6.661, 9.703, 12.825], [12.723, 0.345, 3.935], [9.471, 12.32, 5.942], [6.309, 13.068, 10.653], [9.94, 13.211, 8.592], [11.362, 4.529, 1.707], [10.873, 7.868, 12.235], [9.132, 11.112, 12.451], [12.829, 11.611, 0.029], [5.55, 2.723, 11.572], [9.265, 2.125, 4.509], [8.753, 6.447, 4.348], [10.731, 0.608, 0.758], [10.379, 4.086, 11.897], [8.86, 11.472, 2.796], [1.641, 12.078, 6.564], [5.26, 12.444, 6.383]]}}, "structure_relaxed_by_dft": {"cubic_cell_side_angstrom": 13.842, "positions_angstrom": {"Ge": [[5.655, 0.008, 8.523], [2.385, 3.708, 4.889], [12.925, 5.776, 7.524], [7.5, 10.816, 6.659], [7.12, 1.831, 13.444], [1.643, 9.105, 0.295], [10.217, 4.607, 5.627], [0.955, 2.408, 12.646], [4.332, 7.845, 2.103], [1.075, 5.957, 12.62], [6.294, 10.412, 10.423], [3.291, 3.167, 12.923], [8.999, 6.269, 2.245], [6.156, 10.356, 3.258], [8.649, 12.87, 0.814], [0.937, 0.538, 5.034], [9.38, 2.814, 2.181], [1.996, 1.822, 2.011], [5.116, 2.822, 7.242], [1.818, 6.707, 3.454]], "S": [[3.922, 2.406, 1.096], [2.192, 5.75, 5.631], [13.521, 4.236, 12.824], [2.577, 0.274, 3.491], [3.145, 8.788, 3.76], [0.547, 1.019, 0.504], [1.053, 3.548, 3.046], [3.218, 5.36, 12.52], [7.01, 1.648, 7.766], [7.198, 9.281, 5.129], [6.604, 13.764, 0.662], [6.485, 8.248, 2.214], [3.666, 5.786, 2.252], [7.441, 3.403, 1.157], [1.281, 2.369, 6.338], [0.453, 7.189, 0.509], [12.437, 4.362, 5.843], [3.827, 8.826, 0.105]], "Te": [[0.635, 10.694, 12.329], [12.012, 11.961, 5.242], [8.384, 6.453, 12.156], [11.872, 0.847, 7.487], [3.401, 1.199, 8.379], [0.646, 11.345, 8.487], [0.733, 7.362, 10.438], [13.7, 8.054, 6.392], [12.259, 13.066, 11.354], [10.796, 6.699, 8.787], [0.922, 10.313, 2.479], [5.9, 6.846, 6.9], [4.941, 3.181, 4.683], [11.606, 2.805, 9.405], [9.327, 4.448, 8.211], [8.852, 1.681, 11.503], [3.848, 8.557, 7.496], [12.146, 7.963, 3.725], [1.15, 5.064, 8.977], [4.157, 8.912, 10.198], [8.277, 9.71, 8.873], [12.125, 10.026, 7.864], [0.102, 1.198, 10.438], [5.249, 4.936, 8.741], [10.404, 8.452, 1.288], [7.319, 9.793, 12.765], [12.516, 0.474, 3.751], [9.307, 12.665, 6.085], [5.986, 12.948, 10.891], [10.394, 12.728, 8.881], [11.186, 4.622, 2.146], [10.904, 7.411, 12.554], [9.367, 11.607, 12.446], [12.843, 11.36, 0.64], [5.442, 2.615, 11.617], [8.793, 2.622, 4.731], [9.747, 7.162, 4.9], [10.558, 0.775, 1.071], [9.996, 4.097, 12.191], [8.693, 11.303, 2.828], [1.456, 11.884, 5.931], [5.301, 12.161, 6.605]]}}, "run_times": ["a learned potential's quench at 0.5 K/ps in LAMMPS, 4 melts to a run, 4 runs (400 atoms): 4,042 to 4,104 s each on 4 vCPUs (Intel Xeon).", "a learned potential's quench of 6 small cells in LAMMPS (80 atoms): 287 s on 4 vCPUs (AMD EPYC).", "r²SCAN-D3 relaxation, 6 runs (80 atoms): 80 to 617 s each on 16 vCPUs (AMD EPYC).", "r²SCAN-D3 single point, 6 runs (80 atoms): 7 to 17 s each on 16 vCPUs (AMD EPYC, Intel Xeon).", "HSE06 single point, 6 runs (80 atoms): 27 to 40 s each on 16 vCPUs (AMD EPYC)."]}